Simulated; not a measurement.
{"property": "how strain changes a point defect's energies", "host": "silicon", "formula": "Si", "defect": "In on a site of Si paired with Se on a site of Si", "symbol": "In_Si–Se_Si", "method": "Plane-wave PAW DFT, in a supercell of 256 sites with one k-point away from Γ, Gaussian smearing of 0.01 eV and no symmetry, at 0 K and without vibrations, dispersion or spin–orbit coupling. Each charge starts from its own lowest site, structure and spin, which a search of many sites, rebonded shapes and random moves had found in r²SCAN and HSE06, without strain and with an older build. HSE06 relaxed the atoms to 0.005 eV/Å without strain, and to 0.01 at each strain of the series. DD-r²SCAN and r²SCAN each moved the atoms again, without strain. Each method has its own lattice and elastic constants, and its cutoff's middle is 390 eV in HSE06, 450 eV in DD-r²SCAN and 450 eV in r²SCAN. DD-r²SCAN is a dielectric-dependent global hybrid on r²SCAN, whose 8.5% of exact exchange is the inverse of r²SCAN's optical permittivity. G₀W₀ gives only the slope of the host's gap, on r²SCAN's orbitals and lattice and among 6×6×6 k-points, and warned that its gap or screening isn't converged. Each relaxed cell was searched for lower electronic states, with an open shell's net spin held. A strained one starts from the unstrained structure and magnetic order, so another form may come lower under strain. Dipoles come from the stress less the perfect supercell's, averaged over the defect's own symmetry. Charged formation energies have Kumagai and Oba's correction, with r²SCAN's static permittivity and its slope in the strain. Their dipoles take the band edge's own slope, in place of the program's estimated offset.", "known_error": "Against measurements, and as a share of their mean size, HSE06 missed the volumes of 12 dopants in Si, Ge, GaAs and diamond by 20% on average, the pressure shifts of 16 levels in Si, Ge, GaAs and InP by 19%, and the traceless dipoles of 6 defects in Si and diamond by 26%, with every clear sign right. Most of those levels' shifts are largely the band's own. No other host was checked, and so no oxide or nitride.", "definitions": "Strain and stress are positive in tension. The conventional cell's a lies along x and its b in the plane of x and y, and tensors are listed as xx, yy, zz, yz, xz and xy. The elastic dipole is minus the formation energy's slope in the strain, with the atoms' chemical potentials fixed. The relaxation volume is that energy's slope in the pressure, where 1 Å³ is 6.24 meV/GPa. It's the crystal's change of volume at a fixed number of sites. An atom's listed neighbours are only its nearest, and may leave out bonds that are over about a tenth longer. A charged defect's values depend on where its electrons go, and have the Fermi level tied to the valence band's top unless they name the conduction band. Where a strain splits either edge, dipoles and slopes take its mean, while the series takes the highest valence state and the lowest conduction one. Under biaxial strain the crystal is a film on the named plane with a free face, and under uniaxial stress a bar along the named direction with free sides, both by linear elasticity. Slopes are for the printed orientation under each equivalent plane or direction. The series takes at each sign the one that lowers the energy most, as if the defect could turn. Each charge is oriented and turned by itself, so the difference of two charges' printed slopes needn't be a level's.", "notes": [], "host_crystal": {"space_group": "Fd-3m", "a_b_c_Å": {"HSE06": [5.439, 5.439, 5.439], "DD-r²SCAN": [5.438, 5.438, 5.438], "r²SCAN": [5.444, 5.444, 5.444]}, "volume_per_atom_Å3": {"HSE06": 20.11, "DD-r²SCAN": 20.1, "r²SCAN": 20.17}, "bulk_modulus_GPa": {"HSE06": 98, "DD-r²SCAN": 99, "r²SCAN": 97}, "elastic_constants_in_HSE06_GPa": {"C11": 169, "C12": 63, "C44": 81}, "band_gap_eV": {"HSE06": 1.14, "DD-r²SCAN": 1.13, "r²SCAN": 0.77}, "gap_under_pressure_meV_per_GPa": {"HSE06": -17.8, "DD-r²SCAN": -17.0, "r²SCAN": -17.7, "G₀W₀": -15.4}, "dipole_to_add_per_unit_charge_for_the_conduction_band_in_HSE06_eV": [-1.7, -1.7, -1.7, 0.0, 0.0, 0.0]}, "states": [{"charge": 1, "net_spin_μB": 0, "structure_in_HSE06": {"point_group_within_0.04_Å": "3m", "in_words": "One Se has 3 Si at 2.45 Å and 1 In at 2.76 Å, and lies 0.18 Å from a site of Si, which in the perfect crystal has 4 neighbours at a mean 2.35 Å. One In has 3 Si at 2.50 Å and 1 Se at 2.76 Å, and lies 0.23 Å from a site of Si, which in the perfect crystal has 4 neighbours at a mean 2.35 Å.", "nearest_atoms_Å": ["In -0.80 0.80 0.80", "Se 0.80 -0.80 -0.80", "Si -0.72 -2.15 -2.15", "Si 2.15 0.72 -2.15", "Si 2.15 -2.15 0.72", "Si 0.84 2.14 2.14", "Si -2.14 2.14 -0.84", "Si -2.14 -0.84 2.14"]}, "Bader_charges_and_volumes_in_HSE06": "Se -1.09 e and 29.0 Å³; In +0.41 e and 23.4 Å³", "elastic_dipole_eV": {"HSE06": [9.8, 9.8, 9.8, -0.4, 0.4, 0.4], "DD-r²SCAN": [9.9, 9.9, 9.9, -0.5, 0.5, 0.5], "r²SCAN": [9.8, 9.8, 9.8, -0.5, 0.5, 0.5]}, "relaxation_volume_Å3": {"HSE06": 16.0, "DD-r²SCAN": 16.0, "r²SCAN": 16.3}, "relaxation_volume_with_the_Fermi_level_at_the_conduction_band_Å3": {"HSE06": 13.2, "DD-r²SCAN": 13.2, "r²SCAN": 13.4}, "slopes_of_the_formation_energy": {"meV_per_%_of_biaxial_strain": {"(0 0 1), (0 1 0), (1 0 0)": {"HSE06": -123, "DD-r²SCAN": -125, "r²SCAN": -124}}, "meV_per_%_of_strain_under_uniaxial_stress": {"[1 1 0], [1 0 1], [0 1 -1]": {"HSE06": -62, "DD-r²SCAN": -63, "r²SCAN": -63}, "[1 -1 0], [1 0 -1], [0 1 1]": {"HSE06": -53, "DD-r²SCAN": -53, "r²SCAN": -53}}}}, {"charge": 0, "net_spin_μB": 1, "structure_in_HSE06": {"point_group_within_0.04_Å": "3m", "in_words": "One Se has 3 Si at 2.48 Å and 1 In at 2.73 Å, and lies 0.24 Å from a site of Si, which in the perfect crystal has 4 neighbours at a mean 2.35 Å. One In has 3 Si at 2.51 Å and 1 Se at 2.73 Å, and lies on a site of Si, which in the perfect crystal has 4 neighbours at a mean 2.35 Å. The largest moments, in μB, are 0.11 on Si, 0.11 on Si and 0.11 on Si.", "nearest_atoms_Å": ["Se -0.79 -0.79 0.79", "In 0.79 0.79 -0.79", "Si -2.12 0.82 2.12", "Si -2.12 -2.12 -0.82", "Si 0.82 -2.12 2.12", "Si -0.79 2.17 -2.17", "Si 2.17 2.17 0.79", "Si 2.17 -0.79 -2.17"]}, "Bader_charges_and_volumes_in_HSE06": "Se -0.98 e and 28.5 Å³; In +0.43 e and 23.3 Å³", "elastic_dipole_eV": {"HSE06": [9.3, 9.3, 9.3, 1.8, 1.8, -1.8], "DD-r²SCAN": [9.5, 9.5, 9.5, 1.9, 1.9, -1.9], "r²SCAN": [9.3, 9.3, 9.3, 1.9, 1.9, -1.9]}, "relaxation_volume_Å3": {"HSE06": 15.3, "DD-r²SCAN": 15.3, "r²SCAN": 15.4}, "slopes_of_the_formation_energy": {"meV_per_%_of_biaxial_strain": {"(0 0 1), (0 1 0), (1 0 0)": {"HSE06": -117, "DD-r²SCAN": -120, "r²SCAN": -118}}, "meV_per_%_of_strain_under_uniaxial_stress": {"[1 1 0], [1 0 -1], [0 1 -1]": {"HSE06": -35, "DD-r²SCAN": -35, "r²SCAN": -35}, "[1 -1 0], [0 1 1], [1 0 1]": {"HSE06": -75, "DD-r²SCAN": -77, "r²SCAN": -75}}}}], "levels": [{"transition": "(+1/0)", "above_the_valence_band_eV": {"HSE06": 0.93, "DD-r²SCAN": 0.84, "r²SCAN": 0.6}, "growth_of_its_distance_from_the_valence_band_meV_per_GPa": {"HSE06": -5, "DD-r²SCAN": -4, "r²SCAN": -5}, "growth_of_its_distance_from_the_conduction_band_meV_per_GPa": {"HSE06": -13, "DD-r²SCAN": -13, "r²SCAN": -12}}], "agreement_of_the_methods": "Each of the defect's volumes and slopes has 3 methods. Of the 11 that aren't close to zero, they agree on every sign, and their range is a median 2% of the largest size. They agree on the order of the charges' volumes.", "series_in_HSE06": {"hydrostatic_pressure": {"volume_change_%": [-1.5, 0.0, 1.5], "pressure_GPa": [1.52, 0.0, -1.42], "band_gap_eV": [1.109, 1.136, 1.162], "charge_+1": {"change_in_formation_energy_meV": [149, 0, -146], "the_same_at_the_conduction_band_meV": [122, 0, -120], "mean_distance_from_Se_to_its_3_nearest_Si_Å": [2.432, 2.446, 2.459], "mean_distance_from_In_to_its_3_nearest_Si_Å": [2.491, 2.502, 2.512]}, "charge_0": {"change_in_formation_energy_meV": [140, 0, -140], "mean_distance_from_Se_to_its_3_nearest_Si_Å": [2.463, 2.478, 2.492], "mean_distance_from_In_to_its_3_nearest_Si_Å": [2.495, 2.506, 2.517]}, "(+1/0)_above_the_valence_band_eV": [0.92, 0.928, 0.934]}, "biaxial_strain_on_(0 0 1)_unless_another_is_named": {"strain_%": [-2.0, -1.0, 0.0, 1.0, 2.0], "stress_GPa": [-3.92, -1.9, 0.0, 1.8, 3.49], "volume_change_per_unit_strain": 1.26, "band_gap_eV": [0.89, 1.015, 1.136, 0.965, 0.799], "rise_of_the_valence_top_beyond_its_mean_slope_meV": [97, 46, 0, 86, 169], "what_spin–orbit_coupling_would_add_to_that_rise_meV": [0, 0, 0, -14, -16], "charge_+1": {"change_in_formation_energy_meV": [331, 166, 0, -41, -90], "the_same_at_the_conduction_band_meV": [85, 45, 0, -212, -427], "mean_distance_from_Se_to_its_3_nearest_Si_Å": [2.423, 2.435, 2.446, 2.457, 2.468], "mean_distance_from_In_to_its_3_nearest_Si_Å": [2.485, 2.493, 2.502, 2.511, 2.52]}, "charge_0": {"change_in_formation_energy_meV": [191, 106, 0, -130, -283], "mean_distance_from_Se_to_its_3_nearest_Si_Å": [2.451, 2.465, 2.478, 2.489, 2.497], "mean_distance_from_In_to_its_3_nearest_Si_Å": [2.489, 2.497, 2.506, 2.515, 2.525]}, "(+1/0)_above_the_valence_band_eV": [0.788, 0.867, 0.928, 0.839, 0.734]}, "uniaxial_stress_along_[1 1 0]_unless_another_is_named": {"strain_%": [-1.0, 0.0, 1.0], "stress_GPa": [-1.76, 0.0, 1.7], "volume_change_per_unit_strain": 0.59, "band_gap_eV": [1.027, 1.136, 1.048], "rise_of_the_valence_top_beyond_its_mean_slope_meV": [74, 0, 40], "what_spin–orbit_coupling_would_add_to_that_rise_meV": [-13, 0, -5], "charge_+1": {"direction": ["[1 -1 0]", null, "[1 1 0]"], "change_in_formation_energy_meV": [125, 0, -24], "the_same_at_the_conduction_band_meV": [16, 0, -112], "mean_distance_from_Se_to_its_3_nearest_Si_Å": [2.443, 2.446, 2.453], "mean_distance_from_In_to_its_3_nearest_Si_Å": [2.499, 2.502, 2.507]}, "charge_0": {"direction": ["[1 1 0]", null, "[1 -1 0]"], "change_in_formation_energy_meV": [32, 0, -86], "mean_distance_from_Se_to_its_3_nearest_Si_Å": [2.474, 2.478, 2.483], "mean_distance_from_In_to_its_3_nearest_Si_Å": [2.504, 2.506, 2.512]}, "(+1/0)_above_the_valence_band_eV": [0.834, 0.928, 0.866]}}, "run_times": ["HSE06 relaxation and search for lower states of the perfect supercell, in the DFT code (256 atoms): 30 s on one H200.", "HSE06 relaxation and search for lower states, in the DFT code, 2 runs (256 atoms): 46 to 51 s each on one H100.", "HSE06 relaxations and searches for lower states under strain of the perfect supercell, in the DFT code, 2 runs (256 atoms): 59 to 105 s each on one H100.", "HSE06 relaxations and searches for lower states under strain of the perfect supercell, in the DFT code, 2 runs (256 atoms): 61 to 65 s each on one H200.", "HSE06 relaxations and searches for lower states under strain, in the DFT code, 2 runs (256 atoms): 275 to 293 s each on one H100.", "DD-r²SCAN relaxation and search for lower states of the perfect supercell, in the DFT code (256 atoms): 47 s on one H200.", "DD-r²SCAN relaxation and search for lower states, in the DFT code, 2 runs (256 atoms): 55 to 69 s each on one H100.", "r²SCAN relaxation and search for lower states of the perfect supercell, in the DFT code (256 atoms): 158 s on 16 vCPUs (AMD EPYC).", "r²SCAN relaxation and search for lower states, in the DFT code, 2 runs (256 atoms): 284 to 753 s each on 16 vCPUs (AMD EPYC 9755)."]}